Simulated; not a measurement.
{"formula": "LiTl2GdCl6", "space_group": "P-1", "property": "orbital make-up of the electronic states", "method": {"name": "r²SCAN+rVV10, with Löwdin's projections of the states", "program": "our DFT code", "known_error": "In our tests on 61 crystals, our DFT code and VASP agreed within 0.05 eV on a centre and 1 point on a share nine times in ten, but another choice of orbitals often changes a share by 10 to 60% of itself, and typically moves a centre by 0.1 eV, or by 0.3 for an early metal's d and 0.7 for a metal's p."}, "notes": ["Our DFT code projects the states on free atoms' orbitals, made orthogonal by Löwdin's method, and our own script averages over energy, so counts and shares are approximate.", "A shell's centre is the mean energy of the middle 80% of its filled states, over all its element's atoms, and its marks are the means around their 10% and 90% points. Its count includes its share of the bonds, so a formally empty shell has one too.", "r²SCAN puts Gd's filled 4f states about 3 eV too high, and its empty ones too low.", "Energies are from the valence-band top, and states are counted down to −12 eV, or −17 for Tl 6s, Tl 6p, Gd 5d and Cl 3p. A shell may have gaps between its marks, so its centre is a mean and needn't be a level. Weight in a distant band can pull a mark far out, and the centre too.", "The shares of the highest filled and the lowest empty state are means over any states that are degenerate with them. Those within 0.3 eV can differ, since a flatter band nearby can outweigh that state.", "The rest of the states lies in shells that aren't named, such as most elements' outer s, or in no orbital, as between the atoms. Most metals' empty p shells aren't projected on, so their neighbours' counts and shares take in part of that weight.", "The d shell of Gd is wide enough to take in part of the neighbours' states, so its weight in the filled states can be too high.", "These states are calculated without spin–orbit coupling, which would split Gd 4f and Tl 6p.", "The remaining notes are on the crystal's structure and ground state.", "Without spin–orbit coupling, the gap in r²SCAN+rVV10 of a halide of Tl or Pb is typically about 10% too narrow.", "With spin–orbit coupling a gap in r²SCAN+rVV10 is usually too narrow, so it needn't be nearer the real one than the gap without.", "r²SCAN+rVV10 can choose the wrong magnetic order, or give one to a crystal that really has none."], "caution": "The crystal's structure or ground state is in some doubt; see the notes after the results.", "structure": {"cell": {"a": 7.249, "b": 7.247, "c": 7.092, "alpha": 119.07, "beta": 119, "gamma": 58.57}, "sites": [["Li", "1h", 0.5, 0.5, 0.5], ["Tl", "2i", 0.2461, 0.2538, 0.744], ["Gd", "1a", 0, 0, 0], ["Cl", "2i", 0.2003, 0.8009, 0.3154], ["Cl", "2i", 0.242, 0.2634, 0.2616], ["Cl", "2i", 0.3224, 0.6928, 0.8077]], "relaxed_in": "r²SCAN+rVV10", "starting_structure": "a guess, made by putting other elements into another crystal's structure, and relaxing or resizing it with learned potentials"}, "values": {"filled_shells": {"Tl 6s": {"electrons_per_atom": 2.0, "centre_eV": -2.64, "lower_mark_eV": -3.9, "upper_mark_eV": -0.2}, "Tl 6p": {"electrons_per_atom": 0.7, "centre_eV": null, "lower_mark_eV": null, "upper_mark_eV": -1.1}, "Gd 5d": {"electrons_per_atom": 1.7, "centre_eV": null, "lower_mark_eV": null, "upper_mark_eV": -1.1}, "Gd 4f": {"electrons_per_atom": 7.1, "centre_eV": -3.14, "lower_mark_eV": -3.2, "upper_mark_eV": -2.8}, "Cl 3p": {"electrons_per_atom": 5.5, "centre_eV": -1.45, "lower_mark_eV": -2.9, "upper_mark_eV": -0.5}}, "shares_within_0.3_eV_of_the_valence_band_top_percent": {"Cl 3p": 72, "Tl 6s": 25, "Gd 5d": 1, "the rest": 1}, "shares_within_0.3_eV_of_the_conduction_band_bottom_percent": {"Gd 4f": 97, "Cl 3p": 1, "Tl 6p": 1, "the rest": 1}, "shares_of_the_highest_filled_state_percent": {"Cl 3p": 67, "Tl 6s": 32, "the rest": 1}, "shares_of_the_lowest_empty_state_percent": {"Gd 4f": 97, "Tl 6p": 2, "the rest": 1}, "other_spins_edge_below_the_valence_band_top_eV": 0.01, "other_spins_edge_above_the_conduction_band_bottom_eV": 0.41, "top_and_bottom_have_opposite_spins": false}, "ground_state": {"method": "r²SCAN+rVV10", "program": "our DFT code", "energy_above_hull_meV_per_atom": 29, "magnetic_order": "ferromagnetic", "kind_of_order_is_decided_in_this_method": false}, "notes_on_the_results": {"notes": ["Part of Tl 6p lies far down, among the s bands, which pull its lower mark down to −13.7 eV, and can pull its centre too, which comes out at −3.99 eV, so neither is given as a value.", "Part of Gd 5d lies far down, among the s bands, which pull its lower mark down to −13.7 eV, and can pull its centre too, which comes out at −3.82 eV, so neither is given as a value.", "The remaining notes are on the crystal's structure and ground state.", "The crystal's relaxation began in space group P-1 with 20 atoms in the primitive cell, and ended within 0.03 Å of a smaller cell in that group.", "The magnetic order is undecided, since the lowest states are too close to rank with confidence. The spins lie 7.1 Å or more apart and hardly couple, so they would be paramagnetic at all but the lowest temperatures."]}, "run_times": {"this_property": ["Our DFT code, r²SCAN+rVV10 single point with density of states (20 atoms, 48 k-points, 384-point k-mesh for the density of states, spin-polarised): 3.8 min on 16 vCPUs (Intel Xeon)."]}}